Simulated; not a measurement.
{"formula": "Ba4LuSbO8", "space_group": "Cmmm", "property": "band gap", "method": {"name": "HSE06, without phonons or spin–orbit coupling, but for the values that name the coupling", "program": "dft", "known_error": "In our tests on crystals other than halides to which it gave 4 to 6 eV, HSE06 missed 14 measured band gaps by 0.4 eV on average, nearly always too narrow, and 28 edges of absorption by as much, either way."}, "notes": ["The change that spin–orbit coupling makes to the gap is from HSE06 made self-consistent with it.", "Coordinates of k are in the reciprocal axes of the conventional cell."], "values": {"band_gap_eV": 4.61, "gap_type": "indirect", "valence_top_at": "zone-boundary point k = (0, 0, 0.5)", "conduction_bottom_at": "zone-boundary point k = (0, 1, 0)", "least_direct_gap_eV": 4.85, "least_direct_gap_at": "zone-boundary point k = (0, 1, 0)", "band_gap_with_spin_orbit_eV": 4.6, "least_direct_gap_with_spin_orbit_eV": 4.82}, "structure": {"cell": {"a": 5.889, "b": 13.503, "c": 5.909}, "sites": [["Ba", "4i", 0, 0.3524, 0], ["Ba", "4j", 0, 0.1477, 0.5], ["Lu", "2a", 0, 0, 0], ["Sb", "2c", 0.5, 0, 0.5], ["O", "4i", 0, 0.1636, 0], ["O", "4j", 0, 0.3498, 0.5], ["O", "8o", 0.2596, 0, 0.2646]], "relaxed_in": "r²SCAN", "starting_structure": "a guess, made by putting other elements into another crystal's structure, and relaxing or resizing it with learned potentials"}, "ground_state": {"method": "r²SCAN", "program": "dft", "energy_above_hull_meV_per_atom": 0, "band_gap_eV": 3.46, "band_gap_with_spin_orbit_eV": 3.39, "magnetic_order": "none"}, "run_times": {"this_property": ["HSE06 single point with band energies, 2 runs (14 atoms): 9 s (36 k-points, bands at 3 k-points) and 15 s (3×3×3 k-mesh, bands at 2 k-points) on 16 vCPUs.", "HSE06+SOC single point with band energies (14 atoms, 3×3×3 k-mesh, bands at 2 k-points): 2.7 min on 16 vCPUs (Intel Xeon).", "Together these used 50 vCPU-minutes."]}}